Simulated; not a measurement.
{"series": "Pairs of Ti on a site of Ga with a defect on a site of Ga in β-Ga2O3, at the charge +1", "what_changes": "the partner", "about": "These values are gathered from the members' own records, and the series may have further members that aren't given here. A pair of members is compared in the methods that have both. The methods disagree on it if two put it in opposite orders, each by more than any stated margin, and it's otherwise too close to tell if one is within that margin. Signs are counted likewise. A percentage is null where the mean size is within the margin. Agreement between methods doesn't show that they're right.", "quantities": [{"quantity": "the relaxation volume with the Fermi level tied to the conduction band's edge, in Å³", "methods_and_checks": ["Plane-wave PAW DFT, from supercells' stresses, with each method on its own lattice. Against measurements, and as a share of their mean size, HSE06 missed the volumes of 12 dopants in Si, Ge, GaAs and diamond by 20% on average, the pressure shifts of 16 levels in Si, Ge, GaAs and InP by 19%, and the traceless dipoles of 6 defects in Si and diamond by 26%, with every clear sign right. Most of those levels' shifts are largely the band's own. No other host was checked, and so no oxide or nitride."], "members": [{"member": "Be on a site of Ga", "HSE06": 1.8, "DD-r²SCAN": 2.3, "r²SCAN": 1.3}, {"member": "Ca on a site of Ga", "HSE06": 21.6, "DD-r²SCAN": 21.6, "HSEsol": 18.2}, {"member": "Li on a site of Ga", "HSE06": 12.1, "DD-r²SCAN": 12.0, "r²SCAN": 11.5}, {"member": "Zn on a site of Ga", "HSE06": 12.6, "DD-r²SCAN": 12.6, "r²SCAN": 11.6}, {"member": "a vacancy of Ga", "HSE06": 7.9, "DD-r²SCAN": 7.4, "r²SCAN": 6.7}], "agreement": {"margin": 0.7, "all methods": {"on_each_member's_sign": {"agree": 5, "disagree": 0}, "on_each_pair's_order": {"agree": 9, "disagree": 0, "too_close_to_tell": 1}}, "DD-r²SCAN against HSE06": {"on_each_member's_sign": {"agree": 5, "disagree": 0}, "on_each_pair's_order": {"agree": 9, "disagree": 0, "too_close_to_tell": 1}, "mean_difference": -0.02, "mean_absolute_difference_as_percent_of_the_mean_size": 2.0, "mean_absolute_difference_in_changes_between_members_as_percent_of_their_mean_size": 4.7}, "r²SCAN against HSE06": {"on_each_member's_sign": {"agree": 4, "disagree": 0}, "on_each_pair's_order": {"agree": 5, "disagree": 0, "too_close_to_tell": 1}, "mean_difference": -0.825, "mean_absolute_difference_as_percent_of_the_mean_size": 9.6, "mean_absolute_difference_in_changes_between_members_as_percent_of_their_mean_size": 6.8}}}]}